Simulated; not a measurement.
{"series": "Adsorption of ZnEt2 on F-ended (0001) faces of semiconductors", "what_changes": "the compound", "about": "These values are gathered from the members' own records, and the series may have further members that aren't given here. A pair of members is compared in the methods that have both. The methods disagree on it if two put it in opposite orders, each by more than any stated margin, and it's otherwise too close to tell if one is within that margin. Signs are counted likewise. A percentage is null where the mean size is within the margin. Agreement between methods doesn't show that they're right.", "quantities": [{"quantity": "adsorption energy, in eV", "methods_and_checks": ["Plane-wave PAW DFT, with one adsorbate in a periodic slab's cell. A learned potential proposed the poses, r²SCAN+rVV10 relaxed the best, and the other functionals took its lowest structure, which they relaxed again on metals and left as it was elsewhere, so another form may be lower in them. Each value is for the lowest structure found in which the adsorbate stays whole, counted from the clean slab and the free adsorbate, and is negative for binding. A member that reacted in every start, or in effect in its lowest structure, is missing. Reactions weren't searched for and no barrier was calculated, so a member with no remark on a lower product may be only metastable too. Members can also differ in their cell, as each one's coverage shows, and unlike surfaces in their slab's thickness and in how fully they're ended."], "members": [{"member": "AlN(0001), with three F for every four top Al atoms", "note": "1.0 per nm²; Zn bonded to the surface's Al at 2.65 Å, with 7 Al–F bonds of the slab opened; the search also met a lower product of a reaction, at -3.19 eV in r²SCAN+rVV10; its class is unchecked against measurements", "r²SCAN+rVV10": -2.56, "rev-vdW-DF2": -1.8, "RPBE-D3": -2.0, "HSE06-D3": -2.65, "ωB97M-V": -2.3}, {"member": "GaN(0001), with three F for every four top Ga atoms", "note": "1.0 per nm²; Zn bonded to the surface's Ga at 2.54 Å, with 7 Ga–F bonds of the slab opened; the search also met a lower product of a reaction, at -3.36 eV in r²SCAN+rVV10; its class is unchecked against measurements", "r²SCAN+rVV10": -2.51, "rev-vdW-DF2": -1.74, "RPBE-D3": -1.79, "HSE06-D3": -2.55, "ωB97M-V": -2.34}, {"member": "fluorinated wurtzite ZnO(0001), with 5.6 bridging F per nm²", "note": "0.9 per nm²; Zn bonded to the surface's Zn at 2.52 Å, with 4 Zn–F bonds of the slab opened; its class is unchecked against measurements", "r²SCAN+rVV10": -1.78, "rev-vdW-DF2": -1.18, "RPBE-D3": -1.3, "HSE06-D3": -1.65, "ωB97M-V": -1.56}], "agreement": {"margin": 0.05, "all methods": {"on_each_member's_sign": {"agree": 3, "disagree": 0}, "on_each_pair's_order": {"agree": 2, "disagree": 0, "too_close_to_tell": 1}}, "rev-vdW-DF2 against r²SCAN+rVV10": {"on_each_member's_sign": {"agree": 3, "disagree": 0}, "on_each_pair's_order": {"agree": 2, "disagree": 0, "too_close_to_tell": 1}, "mean_difference": 0.71, "mean_absolute_difference_as_percent_of_the_mean_size": 31.1, "mean_absolute_difference_in_changes_between_members_as_percent_of_their_mean_size": 21.8}, "RPBE-D3 against r²SCAN+rVV10": {"on_each_member's_sign": {"agree": 3, "disagree": 0}, "on_each_pair's_order": {"agree": 2, "disagree": 0, "too_close_to_tell": 1}, "mean_difference": 0.587, "mean_absolute_difference_as_percent_of_the_mean_size": 25.7, "mean_absolute_difference_in_changes_between_members_as_percent_of_their_mean_size": 30.8}, "HSE06-D3 against r²SCAN+rVV10": {"on_each_member's_sign": {"agree": 3, "disagree": 0}, "on_each_pair's_order": {"agree": 2, "disagree": 0, "too_close_to_tell": 1}, "mean_difference": 0.0, "mean_absolute_difference_as_percent_of_the_mean_size": 3.8, "mean_absolute_difference_in_changes_between_members_as_percent_of_their_mean_size": 28.2}, "ωB97M-V against r²SCAN+rVV10": {"on_each_member's_sign": {"agree": 3, "disagree": 0}, "on_each_pair's_order": {"agree": 2, "disagree": 0, "too_close_to_tell": 1}, "mean_difference": 0.217, "mean_absolute_difference_as_percent_of_the_mean_size": 9.5, "mean_absolute_difference_in_changes_between_members_as_percent_of_their_mean_size": 11.5}}}]}